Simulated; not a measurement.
{"formula": "BaAlNbO5", "space_group": "C2/c", "property": "orbital make-up of the electronic states", "method": {"name": "r²SCAN, with Löwdin's projections of the states", "program": "our DFT code", "known_error": "In our tests on 61 crystals, our DFT code and VASP agreed within 0.05 eV on a centre and 1 point on a share nine times in ten, but another choice of orbitals often changes a share by 10 to 60% of itself, and typically moves a centre by 0.1 eV, or by 0.3 for an early metal's d and 0.7 for a metal's p."}, "notes": ["Our DFT code projects the states on free atoms' orbitals, made orthogonal by Löwdin's method, and our own script averages over energy, so counts and shares are approximate.", "A shell's centre is the mean energy of the middle 80% of its filled states, over all its element's atoms, and its marks are the means around their 10% and 90% points. Its count includes its share of the bonds, so a formally empty shell has one too.", "What a shell has below the lowest energy that is counted, as in the 2s bands of N, O and F, is left out, so its count can be short.", "Energies are from the valence-band top, and states are counted down to −12 eV, or −17 for Ba 5p. A shell may have gaps between its marks, so its centre is a mean and needn't be a level. Weight in a distant band can pull a mark far out, and the centre too.", "The shares of the highest filled and the lowest empty state are means over any states that are degenerate with them. Those within 0.3 eV can differ, since a flatter band nearby can outweigh that state.", "The rest of the states lies in shells that aren't named, such as most elements' outer s, or in no orbital, as between the atoms. Most metals' empty p shells aren't projected on, so their neighbours' counts and shares take in part of that weight.", "The empty d shell of Ba is projected on for the shares, and not for the counts.", "The d shell of Ba is wide enough to take in part of the neighbours' states, so its weight in the filled states can be too high.", "These states are calculated without spin–orbit coupling, which would split Ba 5p.", "The remaining notes are on the crystal's structure and ground state.", "In a wide-gap oxide of Ti, V, Nb, Ta, Mo or W, the gap in r²SCAN is typically 0 to 15% below the measured edge of absorption, by our tests."], "structure": {"cell": {"a": 7.042, "b": 9.358, "c": 7.524, "beta": 114.39}, "sites": [["Ba", "4e", 0, 0.3321, 0.25], ["Al", "4e", 0, 0.6898, 0.25], ["Nb", "4a", 0, 0, 0], ["O", "4e", 0, 0.0556, 0.25], ["O", "8f", 0.0856, 0.1989, 0.605], ["O", "8f", 0.204, 0.4281, 0.8987]], "relaxed_in": "r²SCAN", "starting_structure": "a guess, made by putting other elements into a known structure and scaling its cell"}, "values": {"filled_shells": {"Ba 5p": {"electrons_per_atom": 5.9, "centre_eV": -9.83, "lower_mark_eV": -10.0, "upper_mark_eV": -7.9}, "Al 3p": {"electrons_per_atom": 0.7, "centre_eV": -2.99, "lower_mark_eV": -5.2, "upper_mark_eV": -1.1}, "Nb 4d": {"electrons_per_atom": 2.5, "centre_eV": -3.46, "lower_mark_eV": -5.1, "upper_mark_eV": -1.8}, "O 2p": {"electrons_per_atom": 5.1, "centre_eV": -1.98, "lower_mark_eV": -4.3, "upper_mark_eV": -0.4}}, "shares_within_0.3_eV_of_the_valence_band_top_percent": {"O 2p": 95, "Ba 5d": 1, "Nb 4d": 1, "the rest": 3}, "shares_within_0.3_eV_of_the_conduction_band_bottom_percent": {"Nb 4d": 77, "O 2p": 18, "Al 3p": 1, "Ba 5d": 1, "the rest": 3}, "shares_of_the_highest_filled_state_percent": {"O 2p": 97, "Ba 5d": 1, "Nb 4d": 1, "the rest": 2}, "shares_of_the_lowest_empty_state_percent": {"Nb 4d": 78, "O 2p": 15, "Al 3p": 3, "the rest": 3}}, "ground_state": {"method": "r²SCAN", "program": "our DFT code", "energy_above_hull_meV_per_atom": 56, "magnetic_order": "none"}, "notes_on_the_results": {"notes": ["The highest energy at which Ba 5p holds most of the states is −9.64 eV, and the next band begins 4.10 eV above that."]}, "run_times": {"this_property": ["Our DFT code, r²SCAN single point with density of states, 2 runs (16 atoms, 100 k-points, 968-point k-mesh for the density of states): 36 to 40 s each on 16 vCPUs (AMD EPYC).", "Of these, the runs added for the analysis of the shells (methods run: r²SCAN) used 9.6 vCPU-minutes.", "Of these, the runs added for the analysis of the band edges (methods run: r²SCAN) used 11 vCPU-minutes.", "A calculation may also rest on runs that weren't added for it."]}}